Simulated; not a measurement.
{"series": "Adsorption of the compounds MH4 on chlorinated monoclinic HfO₂(-111), with 2.3 terminal Cl and 6.9 bridging Cl per nm²", "what_changes": "the central atom M", "about": "These values are gathered from the members' own records, and the series may have further members that aren't given here. A pair of members is compared in the methods that have both. The methods disagree on it if two put it in opposite orders, each by more than any stated margin, and it's otherwise too close to tell if one is within that margin. Signs are counted likewise. A percentage is null where the mean size is within the margin. Agreement between methods doesn't show that they're right.", "quantities": [{"quantity": "adsorption energy, in eV", "methods_and_checks": ["Plane-wave PAW DFT, with one adsorbate in a periodic slab's cell. A learned potential proposed the poses, r²SCAN+rVV10 relaxed the best, and the other functionals took its lowest structure, which they relaxed again on metals and left as it was elsewhere, so another form may be lower in them. Each value is for the lowest structure found in which the adsorbate stays whole, counted from the clean slab and the free adsorbate, and is negative for binding. A member that reacted in every start, or in effect in its lowest structure, is missing. Reactions weren't searched for and no barrier was calculated, so a member with no remark on a lower product may be only metastable too. Members can also differ in their cell, as each one's coverage shows, and unlike surfaces in their slab's thickness and in how fully they're ended."], "members": [{"member": "CH4", "note": "0.8 per nm²; no bond to the surface; its class is unchecked against measurements", "r²SCAN+rVV10": -0.15, "rev-vdW-DF2": -0.14, "RPBE-D3": -0.17, "HSE06-D3": -0.19, "ωB97M-V": -0.18}, {"member": "SiH4", "note": "0.8 per nm²; no bond to the surface; its class is unchecked against measurements", "r²SCAN+rVV10": -0.18, "rev-vdW-DF2": -0.18, "RPBE-D3": -0.2, "HSE06-D3": -0.27, "ωB97M-V": -0.23}, {"member": "GeH4", "note": "0.8 per nm²; no bond to the surface; its class is unchecked against measurements", "r²SCAN+rVV10": -0.19, "rev-vdW-DF2": -0.18, "RPBE-D3": -0.22, "HSE06-D3": -0.29, "ωB97M-V": -0.23}], "agreement": {"margin": 0.05, "all methods": {"on_each_member's_sign": {"agree": 3, "disagree": 0}, "on_each_pair's_order": {"agree": 0, "disagree": 0, "too_close_to_tell": 3}}, "rev-vdW-DF2 against r²SCAN+rVV10": {"on_each_member's_sign": {"agree": 3, "disagree": 0}, "on_each_pair's_order": {"agree": 0, "disagree": 0, "too_close_to_tell": 3}, "mean_difference": 0.00667, "mean_absolute_difference_as_percent_of_the_mean_size": 3.8, "mean_absolute_difference_in_changes_between_members_as_percent_of_their_mean_size": null}, "RPBE-D3 against r²SCAN+rVV10": {"on_each_member's_sign": {"agree": 3, "disagree": 0}, "on_each_pair's_order": {"agree": 0, "disagree": 0, "too_close_to_tell": 3}, "mean_difference": -0.0233, "mean_absolute_difference_as_percent_of_the_mean_size": 13.5, "mean_absolute_difference_in_changes_between_members_as_percent_of_their_mean_size": null}, "HSE06-D3 against r²SCAN+rVV10": {"on_each_member's_sign": {"agree": 3, "disagree": 0}, "on_each_pair's_order": {"agree": 0, "disagree": 0, "too_close_to_tell": 3}, "mean_difference": -0.0767, "mean_absolute_difference_as_percent_of_the_mean_size": 44.2, "mean_absolute_difference_in_changes_between_members_as_percent_of_their_mean_size": null}, "ωB97M-V against r²SCAN+rVV10": {"on_each_member's_sign": {"agree": 3, "disagree": 0}, "on_each_pair's_order": {"agree": 0, "disagree": 0, "too_close_to_tell": 3}, "mean_difference": -0.04, "mean_absolute_difference_as_percent_of_the_mean_size": 23.1, "mean_absolute_difference_in_changes_between_members_as_percent_of_their_mean_size": null}}}]}